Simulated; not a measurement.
{"property": "how strain changes a point defect's energies", "host": "wurtzite ZnO", "formula": "ZnO", "defect": "Cu on a site of Zn", "symbol": "Cu_Zn", "method": "Plane-wave PAW DFT, in a supercell of 300 sites with one k-point at Γ, Gaussian smearing of 0.01 eV and no symmetry, at 0 K and without vibrations, dispersion or spin–orbit coupling. Each charge starts from its own lowest site, structure and spin, which a search of many sites, rebonded shapes and random moves had found in r²SCAN and HSE06, without strain and with an older build. HSE06 relaxed the atoms to 0.005 eV/Å without strain, and to 0.01 at each strain of the series. DD-r²SCAN and r²SCAN each moved the atoms again, without strain. Each method has its own lattice and elastic constants, and its cutoff's middle is 510 eV in HSE06, 570 eV in DD-r²SCAN and 570 eV in r²SCAN. DD-r²SCAN is a dielectric-dependent global hybrid on r²SCAN, whose 23.1% of exact exchange is the inverse of r²SCAN's optical permittivity. Each relaxed cell was searched for lower electronic states, with an open shell's net spin held. A strained one starts from the unstrained structure and magnetic order, so another form may come lower under strain. Dipoles come from the stress less the perfect supercell's, averaged over the defect's own symmetry. Charged formation energies have Kumagai and Oba's correction, with r²SCAN's static permittivity and its slope in the strain. Their dipoles take the band edge's own slope, in place of the program's estimated offset.", "known_error": "Against measurements, and as a share of their mean size, HSE06 missed the volumes of 12 dopants in Si, Ge, GaAs and diamond by 20% on average, the pressure shifts of 16 levels in Si, Ge, GaAs and InP by 19%, and the traceless dipoles of 6 defects in Si and diamond by 26%, with every clear sign right. Most of those levels' shifts are largely the band's own. No other host was checked, and so no oxide or nitride.", "definitions": "Strain and stress are positive in tension. The conventional cell's a lies along x and its b in the plane of x and y, and tensors are listed as xx, yy, zz, yz, xz and xy. The elastic dipole is minus the formation energy's slope in the strain, with the atoms' chemical potentials fixed. The relaxation volume is that energy's slope in the pressure, where 1 Å³ is 6.24 meV/GPa. It's the crystal's change of volume at a fixed number of sites. An atom's listed neighbours are only its nearest, and may leave out bonds that are over about a tenth longer. A charged defect's values depend on where its electrons go, and have the Fermi level tied to the valence band's top unless they name the conduction band. Where a strain splits either edge, dipoles and slopes take its mean, while the series takes the highest valence state and the lowest conduction one. Under biaxial strain the crystal is a film on the named plane with a free face, and under uniaxial stress a bar along the named direction with free sides, both by linear elasticity. Slopes are for the printed orientation under each equivalent plane or direction. The series takes at each sign the one that lowers the energy most, as if the defect could turn. Each charge is oriented and turned by itself, so the difference of two charges' printed slopes needn't be a level's. The values hold only for the printed form and its copies under the host's symmetry. Any form on an unlike site or along an unlike bond (basal instead of along c, or the reverse) wasn't strained, though it can lie close in energy and have slopes of the other sign.", "notes": ["In r²SCAN the dipole of the charge +1 has other axes than in HSE06, so that state has turned or taken another distortion."], "host_crystal": {"space_group": "P6_3mc", "a_b_c_Å": {"HSE06": [3.249, 3.249, 5.221], "DD-r²SCAN": [3.226, 3.226, 5.176], "r²SCAN": [3.236, 3.236, 5.211]}, "volume_per_atom_Å3": {"HSE06": 11.94, "DD-r²SCAN": 11.66, "r²SCAN": 11.81}, "bulk_modulus_GPa": {"HSE06": 145, "DD-r²SCAN": 158, "r²SCAN": 150}, "elastic_constants_in_HSE06_GPa": {"C11": 213, "C12": 121, "C13": 105, "C33": 219, "C44": 43, "C66": 46}, "band_gap_eV": {"HSE06": 2.52, "DD-r²SCAN": 3.41, "r²SCAN": 1.26}, "gap_under_pressure_meV_per_GPa": {"HSE06": 16.1, "DD-r²SCAN": 15.4, "r²SCAN": 10.3}, "dipole_to_add_per_unit_charge_for_the_conduction_band_in_HSE06_eV": [1.6, 1.6, 3.6, 0.0, 0.0, 0.0]}, "states": [{"charge": 1, "net_spin_μB": 2, "structure_in_HSE06": {"point_group_within_0.04_Å": "1", "in_words": "One Cu has 4 O at 1.89 to 1.91 Å, and lies on a site of Zn, which in the perfect crystal has 4 neighbours at a mean 1.98 Å. The largest moments, in μB, are 1.02 on Cu, 0.25 on O, 0.25 on O and 0.18 on O.", "nearest_atoms_Å": ["Cu 0.00 0.00 0.00", "O 1.62 -0.80 -0.53", "O 0.03 1.82 -0.54", "O 0.02 0.05 1.89", "O -1.62 -0.84 -0.55"]}, "Bader_charges_and_volumes_in_HSE06": "Cu +1.39 e and 9.7 Å³; the perfect host's O -1.31 e and 13.4 Å³; the perfect host's Zn +1.31 e and 10.4 Å³", "elastic_dipole_eV": {"HSE06": [3.1, 0.0, -1.2, 0.1, 0.3, 0.4], "DD-r²SCAN": [3.1, -0.1, -1.3, 0.2, 0.2, 0.4], "r²SCAN": [-0.5, -0.5, 1.4, 0.0, 0.0, 0.0]}, "relaxation_volume_Å3": {"HSE06": 0.6, "DD-r²SCAN": 0.5, "r²SCAN": 0.2}, "relaxation_volume_with_the_Fermi_level_at_the_conduction_band_Å3": {"HSE06": 3.2, "DD-r²SCAN": 3.0, "r²SCAN": 1.9}, "slopes_of_the_formation_energy": {"meV_per_%_of_biaxial_strain": {"(0 0 1)": {"HSE06": -42, "DD-r²SCAN": -44, "r²SCAN": 24}}, "meV_per_%_of_strain_under_uniaxial_stress": {"[1 0 0]": {"HSE06": -34, "DD-r²SCAN": -35, "r²SCAN": 6}, "[1 1 0]": {"HSE06": -6, "DD-r²SCAN": -5, "r²SCAN": 6}, "[0 1 0]": {"HSE06": 5, "DD-r²SCAN": 5, "r²SCAN": 6}}}}, {"charge": 0, "net_spin_μB": 1, "structure_in_HSE06": {"point_group_within_0.04_Å": "3m", "in_words": "One Cu has 4 O at 1.89 to 2.01 Å, and lies on a site of Zn, which in the perfect crystal has 4 neighbours at a mean 1.98 Å. The largest moments, in μB, are 0.81 on Cu.", "nearest_atoms_Å": ["Cu 0.00 0.00 0.00", "O 0.00 0.00 1.89", "O 0.00 1.90 -0.65", "O -1.64 -0.95 -0.65", "O 1.65 -0.95 -0.65"]}, "Bader_charges_and_volumes_in_HSE06": "Cu +1.24 e and 10.7 Å³", "elastic_dipole_eV": {"HSE06": [0.4, 0.4, -1.1, 0.0, 0.0, 0.0], "DD-r²SCAN": [0.4, 0.4, -1.0, 0.0, 0.0, 0.0], "r²SCAN": [0.3, 0.3, -1.3, 0.0, 0.0, 0.0]}, "relaxation_volume_Å3": {"HSE06": -0.2, "DD-r²SCAN": -0.1, "r²SCAN": -0.3}, "slopes_of_the_formation_energy": {"meV_per_%_of_biaxial_strain": {"(0 0 1)": {"HSE06": -18, "DD-r²SCAN": -17, "r²SCAN": -19}}, "meV_per_%_of_strain_under_uniaxial_stress": {"[1 0 0], [1 1 0], [0 1 0]": {"HSE06": -5, "DD-r²SCAN": -5, "r²SCAN": -5}}}}], "levels": [{"transition": "(+1/0)", "above_the_valence_band_eV": {"HSE06": 0.19, "DD-r²SCAN": 0.55, "r²SCAN": 0.08}, "growth_of_its_distance_from_the_valence_band_meV_per_GPa": {"HSE06": -5, "DD-r²SCAN": -4, "r²SCAN": -3}, "growth_of_its_distance_from_the_conduction_band_meV_per_GPa": {"HSE06": 21, "DD-r²SCAN": 20, "r²SCAN": 13}}], "agreement_of_the_methods": "Each of the defect's volumes and slopes has 3 methods. Of the 6 that aren't close to zero, they differ on the sign of 2 (the biaxial slope for the charge +1 on (0 0 1) and the uniaxial slope for the charge +1 on [1 0 0]), and their range is a median 42% of the largest size. They agree on the order of the charges' volumes.", "series_in_HSE06": {"hydrostatic_pressure": {"volume_change_%": [-1.5, 0.0, 1.5], "pressure_GPa": [2.25, 0.0, -2.1], "band_gap_eV": [2.559, 2.524, 2.489], "charge_+1": {"change_in_formation_energy_meV": [7, 0, -9], "the_same_at_the_conduction_band_meV": [42, 0, -44], "mean_distance_from_Cu_to_its_4_nearest_O_Å": [1.888, 1.896, 1.904]}, "charge_0": {"change_in_formation_energy_meV": [-3, 0, 2], "mean_distance_from_Cu_to_its_4_nearest_O_Å": [1.968, 1.978, 1.988]}, "(+1/0)_above_the_valence_band_eV": [0.177, 0.187, 0.198]}, "biaxial_strain_on_(0 0 1)": {"strain_%": [-2.0, -1.0, 0.0, 1.0, 2.0], "stress_GPa": [-4.88, -2.39, 0.0, 2.27, 4.43], "volume_change_per_unit_strain": 1.04, "band_gap_eV": [2.508, 2.519, 2.524, 2.523, 2.516], "rise_of_the_valence_top_beyond_its_mean_slope_meV": [2, 1, 0, 1, 3], "charge_+1": {"change_in_formation_energy_meV": [-25, 0, 0, -44, -90], "the_same_at_the_conduction_band_meV": [-41, -5, 0, -45, -98], "mean_distance_from_Cu_to_its_4_nearest_O_Å": [1.886, 1.891, 1.896, 1.902, 1.908]}, "charge_0": {"change_in_formation_energy_meV": [33, 17, 0, -19, -40], "mean_distance_from_Cu_to_its_4_nearest_O_Å": [1.965, 1.971, 1.978, 1.986, 1.994]}, "(+1/0)_above_the_valence_band_eV": [0.245, 0.204, 0.187, 0.212, 0.237]}, "uniaxial_stress_along_[1 0 0]_unless_another_is_named": {"strain_%": [-1.0, 0.0, 1.0], "stress_GPa": [-1.33, 0.0, 1.3], "volume_change_per_unit_strain": 0.29, "band_gap_eV": [2.506, 2.524, 2.507], "rise_of_the_valence_top_beyond_its_mean_slope_meV": [17, 0, 16], "charge_+1": {"direction": ["[0 1 0]", null, "[1 0 0]"], "change_in_formation_energy_meV": [9, 0, -21], "the_same_at_the_conduction_band_meV": [-9, 0, -38], "mean_distance_from_Cu_to_its_4_nearest_O_Å": [1.894, 1.896, 1.897]}, "charge_0": {"change_in_formation_energy_meV": [3, 0, -8], "mean_distance_from_Cu_to_its_4_nearest_O_Å": [1.976, 1.978, 1.98]}, "(+1/0)_above_the_valence_band_eV": [0.181, 0.187, 0.2]}}, "run_times": ["HSE06 relaxation and search for lower states of the perfect supercell, in the DFT code (300 atoms): 42 s on one H200.", "HSE06 relaxation and search for lower states, in the DFT code (300 atoms): 90 s on one H100.", "HSE06 relaxations and searches for lower states under strain of the perfect supercell, in the DFT code, 4 runs (300 atoms): 83 to 149 s each on one H200.", "HSE06 relaxations and searches for lower states under strain, in the DFT code, 2 runs (300 atoms): 525 to 634 s each on one H200.", "HSE06 relaxation and search for lower states, in the DFT code (300 atoms): 84 s on one H200.", "DD-r²SCAN relaxation and search for lower states of the perfect supercell, in the DFT code (300 atoms): 66 s on one H200.", "DD-r²SCAN relaxation and search for lower states, in the DFT code, 2 runs (300 atoms): 113 to 141 s each on one H200.", "r²SCAN relaxation and search for lower states of the perfect supercell, in the DFT code (300 atoms): 86 s on 32 vCPUs (AMD EPYC).", "r²SCAN relaxation and search for lower states, in the DFT code, 2 runs (300 atoms): 478 to 677 s each on 32 vCPUs (AMD EPYC, Intel Xeon)."]}